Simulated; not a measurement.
{"step": "AlCl3* → AlCl2* + Cl*", "face": "Al₃Sc(111)", "method": "r²SCAN+rVV10 single points in two plane-wave PAW programs, our DFT code and VASP 6.6.1 (at 600 eV, mostly on its GW or hard potentials, with real-space projectors and from a rough start in RPBE), on a saddle and the minima on its two sides, as rev-vdW-DF2 made them from a learned potential's path. They share the slab of 64 atoms, the k-mesh and the smearing. Both values are without spin, so that they can be compared. rev-vdW-DF2 found no moment at the saddle, though r²SCAN may have a lower, magnetic state. The minima needn't be the lowest states of the reactants and products, and a star marks what is adsorbed. This tests the programs, and says nothing of the functional's own error.", "bonded": {"before": "Al to 2 Al and 1 Sc; Cl to 1 Al and 1 Sc; Cl to 1 Sc", "top": "Al to 2 Al and 1 Sc; Cl to 1 Al and 1 Sc; Cl to 1 Sc", "after": "Al to 2 Al and 1 Sc; Cl to 1 Al and 1 Sc; Cl to 1 Sc"}, "top_above_the_minimum_before_it_eV": {"our DFT code": 0.125, "VASP": 0.131, "difference": "0.006 eV, 4.7% of their mean size"}, "top_above_the_minimum_after_it_eV": {"our DFT code": 0.068, "VASP": 0.072, "difference": "0.004 eV, of values near zero"}, "run_times": ["r²SCAN+rVV10 single point on a slab in our DFT code, with a search for lower electronic states, 3 runs (68 atoms): 97 to 109 s each on 16 vCPUs (AMD EPYC)."]}